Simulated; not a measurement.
{"material": "amorphous Si₇₉Ta₁₆Sc₅ oxide", "family": "silicate, aluminate and oxynitride glasses", "design": {"Al": 0, "Mg": 0, "Sr": 0, "La": 0, "Y": 0, "Sc": 5, "Ta": 16, "Ti": 0, "nitrogen": 0}, "nominal_atomic_percent": {"Si": 25.86, "Ta": 5.24, "Sc": 1.64, "O": 67.27}, "method": "One small cell of this glass, which a learned potential quenched from the melt. r²SCAN in the DFT code relaxed the atoms without spin, in a cell whose volume the potential had set, and HSE06 was run on the result. A gap lies between a cell's highest filled and lowest empty levels at Γ, so tail and defect states count. The formation energy is from the elements' crystals and O₂ and N₂ molecules, with no correction. The quench is many orders of magnitude faster than any real melt's, and the glass has no hydrogen or pores, so a deposited film may be denser or lighter. This composition may crystallise or unmix when it is really melted.", "check_against_measurements": "None of these values has been checked against measurements.", "atoms_in_the_cell": {"O": 56, "Sc": 1, "Si": 21, "Ta": 5}, "shows_crystalline_order": false, "formation_energy_ev_per_atom": -2.955, "r2scan_gap_ev": 4.649, "hse06_gap_ev": 5.826, "relaxation": {"converged": true, "steps": 8, "energy_change_ev": -0.165, "largest_force_left_ev_per_angstrom": 0.049}, "structure_from_the_learned_potential": {"cubic_cell_side_angstrom": 10.825, "positions_angstrom": {"O": [[3.861, 8.479, 8.389], [5.74, 9.587, 6.047], [5.362, 2.421, 10.431], [2.897, 3.338, 3.296], [4.922, 3.952, 1.843], [1.494, 1.383, 4.148], [2.114, 7.869, 4.239], [8.247, 2.859, 5.36], [9.765, 10.612, 8.038], [4.758, 8.061, 4.126], [5.273, 6.731, 0.691], [0.991, 9.942, 5.574], [7.552, 2.546, 1.052], [0.935, 6.201, 6.068], [7.187, 0.097, 7.791], [2.163, 1.414, 1.61], [5.227, 3.413, 7.535], [5.986, 1.365, 5.866], [8.405, 6.561, 2.846], [3.34, 5.802, 2.401], [9.842, 7.832, 4.663], [2.784, 6.277, 10.688], [4.813, 0.693, 1.669], [5.217, 7.091, 6.545], [8.246, 9.131, 3.015], [1.194, 5.254, 8.563], [0.151, 8.261, 7.36], [1.007, 4.408, 0.211], [10.288, 7.549, 1.264], [4.26, 5.758, 8.361], [9.568, 4.948, 1.244], [0.408, 3.231, 2.501], [10.196, 9.777, 10.46], [10.42, 1.421, 5.856], [1.039, 8.126, 9.972], [8.86, 2.222, 7.799], [3.469, 8.185, 1.795], [3.257, 10.103, 3.274], [7.92, 6.801, 0.253], [3.143, 3.854, 9.758], [7.836, 0.519, 4.223], [3.628, 10.23, 10.422], [6.311, 2.429, 3.461], [10.039, 2.475, 0.336], [1.334, 9.588, 1.375], [8.297, 0.889, 9.977], [6.399, 4.949, 9.958], [10.495, 3.957, 6.651], [4.541, 0.148, 7.908], [10.274, 10.683, 3.692], [1.986, 10.364, 8.434], [4.692, 4.812, 4.48], [7.223, 7.653, 4.965], [8.787, 0.437, 1.672], [2.408, 4.119, 6.525], [6.174, 7.425, 9.129]], "Sc": [[4.237, 4.757, 6.381]], "Si": [[8.725, 1.56, 0.532], [10.654, 3.779, 1.079], [6.471, 6.493, 10.452], [0.4, 0.446, 4.859], [3.551, 10.036, 8.801], [3.993, 4.485, 3.089], [8.777, 10.639, 3.139], [3.71, 6.702, 1.116], [7.08, 1.855, 4.754], [9.533, 2.666, 6.384], [2.013, 5.014, 9.953], [5.843, 0.13, 6.909], [4.871, 7.242, 8.158], [8.403, 7.782, 3.878], [1.716, 2.346, 2.892], [8.52, 0.754, 8.405], [1.042, 4.83, 6.963], [5.753, 8.137, 5.382], [9.061, 6.468, 1.368], [3.367, 8.501, 3.439], [0.289, 8.719, 0.486]], "Ta": [[0.327, 9.502, 8.741], [5.769, 2.301, 1.584], [4.984, 3.842, 9.293], [3.034, 10.572, 1.416], [0.649, 7.994, 5.51]]}}, "structure_relaxed_by_dft": {"cubic_cell_side_angstrom": 10.825, "positions_angstrom": {"O": [[3.902, 8.463, 8.401], [5.774, 9.585, 6.056], [5.355, 2.385, 10.461], [2.886, 3.348, 3.32], [4.922, 3.946, 1.869], [1.502, 1.395, 4.187], [2.079, 7.887, 4.254], [8.234, 2.889, 5.35], [9.846, 10.725, 8.07], [4.721, 8.075, 4.154], [5.277, 6.723, 0.696], [0.929, 9.943, 5.622], [7.542, 2.565, 1.09], [0.899, 6.196, 6.071], [7.239, 0.051, 7.807], [2.149, 1.425, 1.631], [5.212, 3.358, 7.599], [6.038, 1.353, 5.903], [8.415, 6.581, 2.811], [3.353, 5.802, 2.424], [9.819, 7.84, 4.636], [2.79, 6.267, 10.695], [4.791, 0.681, 1.676], [5.248, 7.086, 6.552], [8.261, 9.151, 2.983], [1.177, 5.266, 8.572], [0.032, 8.22, 7.343], [1.027, 4.41, 0.232], [10.304, 7.558, 1.199], [4.285, 5.723, 8.34], [9.573, 4.955, 1.242], [0.393, 3.222, 2.509], [10.185, 9.749, 10.37], [10.378, 1.438, 5.828], [1.067, 8.156, 9.896], [8.817, 2.251, 7.784], [3.454, 8.174, 1.802], [3.205, 10.093, 3.261], [7.931, 6.803, 0.234], [3.125, 3.849, 9.735], [7.894, 0.522, 4.254], [3.602, 10.246, 10.415], [6.281, 2.357, 3.483], [10.031, 2.497, 0.325], [1.333, 9.61, 1.279], [8.256, 0.942, 9.981], [6.392, 4.931, 9.979], [10.491, 3.957, 6.661], [4.597, 0.138, 7.944], [10.324, 10.68, 3.659], [2.032, 10.336, 8.367], [4.698, 4.815, 4.51], [7.206, 7.653, 4.917], [8.814, 0.463, 1.668], [2.399, 4.137, 6.529], [6.188, 7.4, 9.132]], "Sc": [[4.241, 4.689, 6.421]], "Si": [[8.711, 1.598, 0.534], [10.662, 3.782, 1.08], [6.478, 6.474, 10.45], [0.391, 0.449, 4.873], [3.578, 10.019, 8.806], [4.003, 4.489, 3.121], [8.814, 10.66, 3.134], [3.716, 6.692, 1.125], [7.101, 1.842, 4.765], [9.509, 2.684, 6.38], [2.015, 5.012, 9.947], [5.887, 0.115, 6.938], [4.893, 7.209, 8.165], [8.388, 7.803, 3.842], [1.706, 2.357, 2.921], [8.54, 0.784, 8.415], [1.029, 4.833, 6.98], [5.744, 8.132, 5.394], [9.082, 6.482, 1.334], [3.337, 8.492, 3.442], [0.295, 8.725, 0.399]], "Ta": [[0.352, 9.502, 8.659], [5.752, 2.285, 1.6], [4.973, 3.818, 9.342], [3.02, 10.601, 1.416], [0.603, 7.985, 5.517]]}}, "run_times": ["a learned potential's quench at 7 K/ps in LAMMPS, 4 melts to a run, 4 runs (398 to 400 atoms): 3,326 to 3,943 s each on 4 vCPUs (AMD EPYC).", "a learned potential's quench of 6 small cells in LAMMPS (79 atoms): 227 s on 4 vCPUs (AMD EPYC).", "r²SCAN relaxation, 6 runs (79 to 83 atoms): 29 to 148 s each on 16 vCPUs (Intel Xeon).", "r²SCAN single point, 6 runs (79 to 83 atoms): 8 to 18 s each on 16 vCPUs (Intel Xeon).", "HSE06 single point, 6 runs (79 to 83 atoms): 24 to 34 s each on 16 vCPUs (Intel Xeon)."]}